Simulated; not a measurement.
{"formula": "CaY2Au6", "space_group": "P6/mmm", "property": "Bader charges", "method": {"name": "r²SCAN, with Bader's analysis of the density", "program": "our DFT code", "known_error": "In our tests on over 100 crystals, our DFT code's and VASP's mean charges of an element differed by 0.01 e in the median, and by about 0.3 e at most, in perchlorates, where our DFT code's match a calculation with all the electrons."}, "notes": ["A Bader charge is not an oxidation state: in a salt it's usually smaller, and in an alloy it also counts how the atoms share the space.", "Our own script averages the atoms' charges, and gives any maximum of the density on a bond between two like atoms of a non-metal or metalloid to those atoms.", "Electrons between the atoms, as in an electride, count as an atom's unless the density has a maximum there.", "The values leave out spin–orbit coupling."], "values": {"mean_charges_e": {"Ca": 1.46, "Y": 1.83, "Au": -0.85}, "mean_basin_volumes_Å3": {"Ca": 13.4, "Y": 15.5, "Au": 25.5}}, "structure": {"cell": {"a": 8.114, "c": 3.461}, "sites": [["Ca", "1a", 0, 0, 0], ["Y", "2c", "1/3", "2/3", 0], ["Au", "6k", 0.3338, 0, 0.5]], "relaxed_in": "r²SCAN", "starting_structure": "a guess, made by putting other elements into a known structure and scaling its cell"}, "ground_state": {"method": "r²SCAN", "program": "our DFT code", "energy_above_hull_meV_per_atom": 79, "magnetic_order": "none"}, "run_times": {"this_property": ["Our DFT code, r²SCAN single point with Bader charges (9 atoms, 504 k-points): 28 s on 4 vCPUs (Intel Xeon)."]}}